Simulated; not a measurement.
{"property": "nucleation of a metal on a surface: a small cluster, flat against heaped", "metal": "Au", "atoms": 2, "substrate": "bare TiC(100)", "series": ["Au clusters on bare TiC(100), by the number of atoms", "Clusters of 2 atoms on bare TiC(100), by the metal", "Clusters of 2 Au atoms, by the substrate"], "slab": "The slab was cut from the bulk crystal, with 4 atomic layers. The lowest 2 are held at the bulk's places. Its cell has 104 atoms. ", "method": "Plane-wave PAW DFT, with a dipole correction, a 3×3 k-mesh and 0.15 eV of Gaussian smearing, from which the energies are extrapolated to none. r²SCAN+rVV10 (cutoff 450 eV) chose the structures. RPBE (420 eV) and PBEsol (420 eV) relaxed those again wherever they give a value, with no wider search. All are on r²SCAN+rVV10's lattice. In the DFT code each final energy had a search for lower electronic states with collinear spins, which doesn't try every magnetic order. There is no spin–orbit, zero-point or thermal term, and no vibrations were calculated. The free atom is in each method's lowest state, which needn't be the real atom's.", "search": "The learned potentials PET-MAD-S v1.6.0 and PET-OMat-S v1.0.0 (with D3) and a third one relaxed 350 random, grown and altered starts, and any that split or came within 4.3 Å of its periodic image was dropped. r²SCAN+rVV10 at 450 eV on a 2×2 k-mesh shifted off Γ began to relax 10 of their low structures, and went on with 4, of which 4 had the full settings. A potential also chose some of the relaxations' steps, but every structure here ends on DFT's own forces (at most 0.06 eV/Å, or 0.08 in the other relaxed methods).", "definitions": "A cluster is heaped if an atom sits on top of others, or stands over 1.2 Å above one and clearly further from the slab, so an upright one counts. Any other is called flat, and can be tilted, puckered or even three-dimensional. Either may be a saddle. One under which a bond of the slab has parted counts apart, as reacted. Reactions, alloying and defects weren't searched for. But for their difference, the energies are of the lower of flat and heaped, and a positive binding is a gain.", "known_errors": "This method missed our own marks against measurements. In r²SCAN+rVV10, dimers' binding on metals had a median error of 47% (0.09 eV; always guessing the measured median gives 34%), too strong in 6 of 14, with the right sign in 10 of 11 changes over 0.1 eV. Lone atoms' binding, nearly all on metals, had a median error of 26% (0.53 eV; always guessing the measured median gives 15%), too strong in 21 of 26, with the right sign in 48 of 62 changes over 0.1 eV. Whether the flat cluster of six is the lower gave the observed wetting in 50 of 59 pairs, and wrongly said 'wets' in 9 and 'does not wet' in 0, while guessing that metals alone are wetted gets 50. No nitride, silica or passivated face was among these. A search of twice the effort from another seed, on 25 random pairs of this sort, ended over 0.1 eV lower for 8 of 129 structures and as much higher for 1 (by at most 1.2 eV, or 11% of that one's binding against free atoms). It found 6 forms that the first hadn't, and missed 3. With a denser mesh (and a metal one layer thicker) or a wider sheet, the binding per atom of 12 clusters of four against free atoms moved by at most 0.09 eV (2%). Heaped less flat moved by at most 0.11 eV (10% of its mean size), but for one case whose new search missed the lowest heap, by 2.0 eV.", "energies_eV": {"heaped less flat, for the whole cluster (positive if flat is lower)": {"r²SCAN+rVV10": 0.12, "RPBE": -0.37, "PBEsol": 0.18}, "binding per atom, against lone adatoms": {"r²SCAN+rVV10": 0.32, "RPBE": 0.45, "PBEsol": 0.35}, "binding of the last atom, against a lone adatom": {"r²SCAN+rVV10": 0.63, "RPBE": 0.9, "PBEsol": 0.69}, "energy per atom over the bulk metal": {"r²SCAN+rVV10": 1.06, "RPBE": 0.48, "PBEsol": 0.95}, "binding per atom, against free atoms": {"r²SCAN+rVV10": 2.75, "RPBE": 1.97, "PBEsol": 2.79}}, "agreement_on_the_sign": {"heaped less flat, for the whole cluster (positive if flat is lower)": "the methods disagree", "binding per atom, against lone adatoms": "all 3 methods agree"}, "structures_in_r²SCAN+rVV10": {"surface_cell_ang": [[11.02, 0.0], [0.0, 11.02]], "flat": {"shape": "a line", "raised_atoms": 0, "distances_between_neighbours_ang": [2.7], "each_atom's_nearest_in_the_slab_ang": ["C 2.22", "C 2.23"], "heights_over_the_clean_slab's_highest_atom_but_H_ang": [2.1, 2.1], "largest_move_of_a_slab_atom_but_H_ang": 0.06, "bader_charge_e": -0.4, "atoms'_Hirshfeld_moments_muB": [0.0, 0.0], "moment_of_the_cell_muB": 0.0, "work_function_eV": 4.69, "binding_within_the_cluster_lifted_off_and_frozen_eV": 2.23, "binding_of_that_frozen_cluster_to_the_slab_eV": 3.28, "distance_to_its_periodic_image_ang": 8.4, "atoms_from_its_middle_ang": ["Au 1.32 0.27 0.00", "Au -1.32 -0.27 0.00"], "nearest_slab_atoms_ang": ["C 2.15 0.44 -2.06", "C -2.16 -0.43 -2.06", "Ti 0.00 0.01 -2.21", "Ti -1.70 -2.57 -2.19", "Ti 2.55 -1.72 -2.19", "Ti 1.70 2.58 -2.20", "Ti -2.56 1.73 -2.19", "C 0.43 -2.15 -2.15", "C -0.43 2.16 -2.15"]}, "heaped": {"shape": "a line", "raised_atoms": 1, "distances_between_neighbours_ang": [2.49], "each_atom's_nearest_in_the_slab_ang": ["C 2.06", "C 4.55"], "heights_over_the_clean_slab's_highest_atom_but_H_ang": [2.0, 4.49], "largest_move_of_a_slab_atom_but_H_ang": 0.06, "bader_charge_e": -0.39, "atoms'_Hirshfeld_moments_muB": [0.0, 0.0], "moment_of_the_cell_muB": 0.0, "work_function_eV": 5.11, "binding_within_the_cluster_lifted_off_and_frozen_eV": 2.47, "binding_of_that_frozen_cluster_to_the_slab_eV": 2.92, "distance_to_its_periodic_image_ang": 11.0, "atoms_from_its_middle_ang": ["Au 0.00 0.01 -1.24", "Au 0.00 -0.01 1.24"], "nearest_slab_atoms_ang": ["C 0.01 0.02 -3.30", "Ti 0.44 -2.13 -3.34", "Ti -2.14 -0.41 -3.34", "Ti 2.15 0.44 -3.34", "Ti -0.42 2.16 -3.34"]}}, "lone_adatom": {"binding_against_the_free_atom_eV": {"r²SCAN+rVV10": 2.44, "RPBE": 1.53, "PBEsol": 2.44}, "in_r²SCAN+rVV10": {"each_atom's_nearest_in_the_slab_ang": ["C 2.02"], "heights_over_the_clean_slab's_highest_atom_but_H_ang": [2.02], "largest_move_of_a_slab_atom_but_H_ang": 0.05, "bader_charge_e": -0.14, "atoms'_Hirshfeld_moments_muB": [0.0], "moment_of_the_cell_muB": 0.0, "work_function_eV": 4.15}}, "free_atom's_unpaired_electrons": {"r²SCAN+rVV10": 1.0, "RPBE": 1.0, "PBEsol": 1.0}, "bulk_metal_cohesive_energy_eV": {"r²SCAN+rVV10": 3.82, "RPBE": 2.46, "PBEsol": 3.73}, "clean_slab_in_r²SCAN+rVV10": {"work_function_eV": 4.5}, "run_times": ["relaxations with a learned potential, and not DFT, 4 runs (105 to 106 atoms): 1 to 8 s each on one shared H100.", "search for a cluster's structures on the learned potential PET-MAD-S v1.6.0, 2 runs (105 to 106 atoms): 241 to 467 s each on 8 vCPUs (AMD EPYC).", "search for a cluster's structures on the learned potential PET-OMat-S v1.0.0, 2 runs (105 to 106 atoms): 136 to 161 s each on 8 vCPUs (AMD EPYC, Intel Xeon).", "r²SCAN+rVV10 points of a first look at a cluster, in the DFT code, 4 runs (105 to 106 atoms): 65 to 167 s each on 8 vCPUs (AMD EPYC, AMD EPYC 9755, Intel Xeon).", "r²SCAN+rVV10 points of a first look at a cluster (first steps chosen on PET-MAD-S v1.6.0, corrected to them), in the DFT code, 4 runs (105 to 106 atoms): 108 to 169 s each on 8 vCPUs (AMD EPYC, AMD EPYC 9755).", "r²SCAN+rVV10 points of a first look at a cluster (first steps chosen on PET-OMat-S v1.0.0, corrected to them), in the DFT code, 4 runs (106 atoms): 100 to 126 s each on 8 vCPUs (AMD EPYC, AMD EPYC 9755).", "r²SCAN+rVV10 points that relax a cluster (first steps chosen on PET-MAD-S v1.6.0, corrected to them), in the DFT code (106 atoms): 111 s on 8 vCPUs (AMD EPYC 9755).", "r²SCAN+rVV10 points that relax a cluster, with the search for lower states, in the DFT code (106 atoms): 336 s on 32 vCPUs (AMD EPYC).", "r²SCAN+rVV10 points that relax a cluster, with the search for lower states (first steps chosen on PET-MAD-S v1.6.0, corrected to them), in the DFT code, 4 runs (105 to 106 atoms): 422 to 1,441 s each on 32 vCPUs (AMD EPYC, AMD EPYC 9755).", "RPBE points that relax a cluster, with the search for lower states, in the DFT code (106 atoms): 276 s on 32 vCPUs (AMD EPYC 9755).", "PBEsol points that relax a cluster, with the search for lower states, in the DFT code (106 atoms): 255 s on 32 vCPUs (AMD EPYC 9755).", "r²SCAN+rVV10 single points of a cluster lifted off its slab, with the search for lower states, in the DFT code, 2 runs (2 atoms): 29 to 46 s each on 8 vCPUs (AMD EPYC 9755).", "RPBE points that relax a cluster, with the search for lower states (first steps chosen on PET-MAD-S v1.6.0, corrected to them), in the DFT code, 2 runs (105 to 106 atoms): 209 to 216 s each on 32 vCPUs (Intel Xeon).", "PBEsol points that relax a cluster, with the search for lower states (first steps chosen on PET-MAD-S v1.6.0, corrected to them), in the DFT code, 2 runs (105 to 106 atoms): 320 to 361 s each on 32 vCPUs (AMD EPYC, Intel Xeon).", "r²SCAN+rVV10 relaxation of a clean slab (104 atoms): 403 s on 16 vCPUs (AMD EPYC).", "test of whether clusters break a slab's bonds, on the learned potential PET-MAD-S v1.6.0 (108 atoms): 160 s on 4 vCPUs (AMD EPYC).", "test of whether clusters break a slab's bonds, on the learned potential PET-OMat-S v1.0.0 (108 atoms): 109 s on 4 vCPUs (AMD EPYC).", "drawing of a cluster's random starts, 14 runs (105 to 110 atoms): 3 to 4 s each on 4 vCPUs (AMD EPYC).", "RPBE relaxation of a clean slab, 2 runs (104 atoms): 24 to 392 s each on 16 vCPUs (AMD EPYC).", "PBEsol relaxation of a clean slab, 2 runs (104 atoms): 23 to 453 s each on 16 vCPUs (AMD EPYC).", "r²SCAN+rVV10 single point of a clean slab, with the search for lower states, in the DFT code (104 atoms): 398 s on 16 vCPUs (AMD EPYC).", "r²SCAN+rVV10 states of a free atom in the DFT code (1 atoms): 21 s on 8 vCPUs (AMD EPYC).", "r²SCAN+rVV10 relaxation of a bulk metal in the DFT code (1 atoms): 8 s on 8 vCPUs (AMD EPYC).", "RPBE single point of a clean slab, with the search for lower states, in the DFT code (104 atoms): 231 s on 16 vCPUs (AMD EPYC).", "RPBE states of a free atom in the DFT code (1 atoms): 9 s on 8 vCPUs (AMD EPYC).", "RPBE relaxation of a bulk metal in the DFT code (1 atoms): 7 s on 8 vCPUs (AMD EPYC).", "PBEsol single point of a clean slab, with the search for lower states, in the DFT code (104 atoms): 243 s on 16 vCPUs (AMD EPYC).", "PBEsol states of a free atom in the DFT code (1 atoms): 10 s on 8 vCPUs (AMD EPYC).", "PBEsol relaxation of a bulk metal in the DFT code (1 atoms): 7 s on 8 vCPUs (AMD EPYC)."]}